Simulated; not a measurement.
{"material": "amorphous Si₈₀Sr₁₄Ti₆ oxide", "family": "silicate, aluminate and oxynitride glasses", "design": {"Al": 0, "Mg": 0, "Sr": 14, "La": 0, "Y": 0, "Sc": 0, "Ta": 0, "Ti": 6, "nitrogen": 0}, "nominal_atomic_percent": {"Si": 27.97, "Sr": 4.89, "Ti": 2.1, "O": 65.03}, "method": "One small cell of this glass, which a learned potential quenched from the melt. r²SCAN in the DFT code relaxed the atoms without spin, in a cell whose volume the potential had set, and HSE06 was run on the result. A gap lies between a cell's highest filled and lowest empty levels at Γ, so tail and defect states count. The formation energy is from the elements' crystals and O₂ and N₂ molecules, with no correction. The quench is many orders of magnitude faster than any real melt's, and the glass has no hydrogen or pores, so a deposited film may be denser or lighter. This composition may crystallise or unmix when it is really melted.", "check_against_measurements": "None of these values has been checked against measurements.", "atoms_in_the_cell": {"O": 52, "Si": 22, "Sr": 4, "Ti": 2}, "shows_crystalline_order": false, "formation_energy_ev_per_atom": -2.989, "r2scan_gap_ev": 3.291, "hse06_gap_ev": 4.634, "relaxation": {"converged": true, "steps": 10, "energy_change_ev": -0.163, "largest_force_left_ev_per_angstrom": 0.047}, "structure_from_the_learned_potential": {"cubic_cell_side_angstrom": 10.669, "positions_angstrom": {"O": [[9.151, 8.305, 2.941], [2.01, 6.156, 0.045], [1.228, 8.706, 6.277], [3.383, 4.702, 9.142], [0.746, 4.716, 9.096], [9.569, 10.593, 7.452], [2.708, 3.284, 7.07], [3.198, 9.599, 4.805], [3.414, 7.942, 1.387], [2.123, 0.399, 0.567], [3.809, 1.536, 4.294], [5.534, 3.444, 6.137], [7.939, 3.702, 7.159], [5.93, 4.388, 8.585], [0.76, 4.798, 3.781], [1.183, 9.947, 8.608], [6.989, 8.179, 1.386], [6.948, 7.394, 4.021], [9.577, 5.74, 7.621], [8.413, 8.729, 5.835], [2.229, 7.085, 4.52], [4.626, 0.348, 6.572], [8.298, 0.879, 2.203], [10.626, 9.428, 1.102], [6.226, 1.84, 8.146], [5.924, 9.984, 8.732], [5.18, 6.741, 9.316], [4.031, 5.929, 6.95], [5.112, 4.659, 0.433], [2.871, 5.669, 2.492], [0.492, 2.929, 5.651], [9.605, 2.79, 3.59], [7.445, 6.211, 6.289], [5.819, 8.133, 6.393], [2.007, 3.474, 0.471], [9.323, 0.385, 4.695], [3.194, 8.438, 8.115], [0.126, 0.989, 2.254], [5.813, 0.578, 1.353], [0.742, 7.373, 8.472], [5.08, 3.994, 3.144], [0.819, 9.181, 3.704], [2.088, 0.881, 6.129], [6.458, 1.724, 3.814], [0.787, 7.187, 2.054], [7.221, 0.238, 6.432], [3.096, 4.653, 4.939], [0.642, 1.837, 8.028], [9.299, 4.779, 5.196], [10.233, 0.6, 10.12], [1.436, 5.543, 6.746], [6.892, 9.84, 3.43]], "Si": [[0.453, 5.847, 8.006], [6.392, 3.317, 7.498], [8.683, 10.341, 6.059], [8.555, 5.085, 6.578], [6.723, 0.62, 2.685], [2.032, 4.642, 10.104], [0.562, 0.28, 0.827], [5.981, 0.346, 7.491], [7.529, 8.442, 2.865], [0.043, 0.431, 8.534], [1.88, 8.64, 4.8], [10.393, 3.812, 4.543], [3.479, 0.416, 5.428], [0.004, 8.532, 2.457], [2.173, 5.556, 3.954], [2.893, 4.826, 6.566], [2.271, 6.839, 1.457], [9.528, 1.214, 3.257], [4.916, 5.11, 9.594], [1.494, 2.259, 6.716], [7.181, 7.662, 5.639], [1.585, 8.59, 7.838]], "Sr": [[7.683, 10.154, 10.552], [3.874, 2.544, 1.391], [3.916, 9.633, 10.465], [5.341, 6.265, 2.146]], "Ti": [[4.696, 7.427, 7.675], [5.152, 2.856, 4.435]]}}, "structure_relaxed_by_dft": {"cubic_cell_side_angstrom": 10.669, "positions_angstrom": {"O": [[9.141, 8.352, 2.909], [2.037, 6.153, 0.043], [1.155, 8.709, 6.236], [3.315, 4.741, 9.078], [0.687, 4.731, 9.129], [9.601, 10.628, 7.448], [2.749, 3.266, 7.035], [3.195, 9.579, 4.817], [3.402, 7.901, 1.464], [2.164, 0.361, 0.575], [3.866, 1.489, 4.276], [5.565, 3.498, 6.109], [7.915, 3.742, 7.236], [5.87, 4.4, 8.612], [0.68, 4.838, 3.815], [1.209, 9.949, 8.578], [6.94, 8.152, 1.428], [6.988, 7.392, 4.056], [9.588, 5.776, 7.594], [8.441, 8.747, 5.864], [2.205, 7.094, 4.498], [4.65, 0.324, 6.57], [8.336, 0.824, 2.198], [10.661, 9.408, 1.075], [6.172, 1.874, 8.127], [5.977, 10.043, 8.771], [5.099, 6.775, 9.251], [4.067, 5.913, 6.865], [4.999, 4.75, 0.427], [2.802, 5.606, 2.494], [0.488, 2.956, 5.684], [9.622, 2.766, 3.588], [7.431, 6.239, 6.341], [5.843, 8.192, 6.407], [2.014, 3.437, 0.404], [9.357, 0.374, 4.694], [3.183, 8.439, 7.988], [0.168, 0.97, 2.247], [5.845, 0.537, 1.366], [0.747, 7.388, 8.478], [5.053, 3.924, 3.16], [0.836, 9.187, 3.654], [2.108, 0.884, 6.099], [6.547, 1.726, 3.81], [0.762, 7.152, 2.053], [7.251, 0.28, 6.446], [3.028, 4.652, 4.931], [0.709, 1.844, 8.041], [9.213, 4.737, 5.199], [10.283, 0.597, 10.109], [1.46, 5.557, 6.782], [6.892, 9.834, 3.463]], "Si": [[0.452, 5.858, 8.022], [6.355, 3.358, 7.508], [8.702, 10.366, 6.062], [8.532, 5.092, 6.605], [6.758, 0.598, 2.692], [2.0, 4.643, 10.092], [0.604, 0.256, 0.82], [5.998, 0.366, 7.499], [7.514, 8.444, 2.884], [0.084, 0.443, 8.525], [1.861, 8.648, 4.779], [10.358, 3.808, 4.568], [3.507, 0.397, 5.423], [0.0, 8.516, 2.431], [2.114, 5.56, 3.956], [2.893, 4.818, 6.557], [2.254, 6.803, 1.471], [9.561, 1.192, 3.24], [4.826, 5.15, 9.579], [1.52, 2.258, 6.705], [7.198, 7.69, 5.671], [1.57, 8.592, 7.791]], "Sr": [[7.717, 10.095, 10.568], [3.864, 2.568, 1.396], [4.009, 9.612, 10.619], [5.319, 6.217, 2.225]], "Ti": [[4.666, 7.422, 7.606], [5.215, 2.804, 4.436]]}}, "run_times": ["a learned potential's quench at 7 K/ps in LAMMPS, 4 melts to a run, 4 runs (400 to 401 atoms): 2,776 to 3,240 s each on 4 vCPUs (Intel Xeon).", "a learned potential's quench of 6 small cells in LAMMPS (80 atoms): 281 s on 4 vCPUs (AMD EPYC).", "r²SCAN relaxation, 6 runs (80 atoms): 26 to 94 s each on 16 vCPUs (AMD EPYC, Intel Xeon).", "r²SCAN single point, 6 runs (80 atoms): 6 to 11 s each on 16 vCPUs (AMD EPYC, Intel Xeon).", "HSE06 single point, 6 runs (80 atoms): 13 to 33 s each on 16 vCPUs (AMD EPYC, Intel Xeon)."]}